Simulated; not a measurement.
{"material": "R-3m Sr₃V₂O₈(0001) on P6₃/mmc AgCoO₂(0001)", "family": "junctions of semiconductors and insulators", "design": {"substrate": "AgCoO2", "film": "Sr3V2O8", "fit": 1}, "method": "One abrupt interface between two stoichiometric slabs in vacuum, at 0 K, with the film strained to the substrate. Indices are on the axes of each space group's standard setting. Each crystal was relaxed beforehand in r²SCAN+rVV10 in VASP. The learned potential PET-MAD ranked its faces and endings, and with D3 chose the arrangement, and but for magnetic metals and some other magnets set the film's thinning and inner displacements and each slab's far face, which DFT holds as they are. r²SCAN+rVV10 in our DFT code (PAW, 480 eV, dipole correction) relaxed up to 6 Å on each side of the interface, and the same atoms of each slab alone, for up to three pairs of endings. The values are those of the pair with the highest work of separation less the cost of its two cuts, which is the potential's less what the bare slabs gain in DFT. Band edges are those of the unstrained bulk crystals in HSE06, plus any spin–orbit shift from r²SCAN in VASP, lined up by the atoms' potentials in each slab's middle, and followed to the interface along any field there.", "check_against_measurements": {"summary": "The valence offsets were compared with published measurements on 103 pairs, whatever face was measured, and the conduction offsets on 40, many of them derived from measured gaps. They were 0.91 and 0.93 eV off (root mean square). Half of the valence offsets were within 0.38 eV, but 19 missed by over 1 eV, and the worst by 3.9 eV. Sorted afterwards, those with a face that is said to be made neutral by a partly filled plane, or with a warning of a field, did no better than predicting no change, and those with a gap of over 6 eV were about 1.2 eV off. The work and the dipole are unchecked. About a fifth of the library was added after this comparison: most of its magnets, ordered alloys and semimetals, every crystal of over 24 atoms, and those with Pr, Nd or a noble gas.", "properties": {"valence offset": {"bar": "missed, with a mean error in a change of 0.92 eV, against a bar of 0.35 and 1.76 for predicting no change", "least_change_taken_as_resolved": "0.95 eV"}, "conduction offset": {"bar": "missed, with a mean error in a change of 0.70 eV, against a bar of 0.35 and 1.42 for predicting no change", "least_change_taken_as_resolved": "0.95 eV"}}}, "known_limit": "Our DFT code often warns that a k-mesh, which is shifted off Γ, lacks the crystal's symmetry. For 107 bulk crystals with that warning, the HSE06 gaps were within 0.1 eV of VASP's. Its effect on the slabs is untested.", "warnings": ["Nothing tests how far the two crystals would react in time, or whether this interface could be grown. Other faces, endings or oxygen contents can give very different values."], "caution": "Some of these results are doubtful; see the notes after them.", "substrate": {"formula": "AgCoO2", "space_group": "P6_3/mmc", "lattice_lengths_A": [2.853, 2.853, 12.242], "face": "(0001)", "cells_in_the_ending": 2, "outer_planes_before_relaxing": "Ag, O₂ at 2.1 Å", "on_the_relaxed_bare_face": "each element's outermost atom lies at a depth of 0.0 Å for Ag, 1.7 Å for O and 2.7 Å for Co", "hse06_gap_eV": 2.8, "r2scan_rvv10_gap_without_spin_orbit_coupling_eV": 1.12, "spin_orbit_coupling_included": true, "bare_ionisation_energy_eV": 5.26, "bare_electron_affinity_eV": 2.47}, "film": {"formula": "Sr3V2O8", "space_group": "R-3m", "lattice_lengths_A": [5.579, 5.579, 20.135], "face": "(0001)", "cells_in_the_ending": 1, "outer_planes_before_relaxing": "Sr, O₃ at 0.6 Å, V at 1.2 Å, SrO at 2.5 Å", "on_the_relaxed_bare_face": "each element's outermost atom lies at a depth of 0.0 Å for Sr, 0.2 Å for O and 1.0 Å for V", "note": "The lattice lengths are the unstrained crystal's, and the bare levels the strained film's.", "hse06_gap_eV": 5.23, "r2scan_rvv10_gap_without_spin_orbit_coupling_eV": 4.06, "spin_orbit_coupling_included": true, "bare_ionisation_energy_eV": 5.49, "bare_electron_affinity_eV": 0.25}, "fit": "1 cell of Sr₃V₂O₈(0001) on 4 of AgCoO₂(0001), with [2-1-10] along [1-210], in 28.2 Å² and 103 atoms; the film is strained by +2.3% and +2.3% in the plane and −1.2% along its normal", "values": {"valence_offset_eV": -1.73, "conduction_offset_eV": 0.71, "work_of_separation_J_per_m2": 1.43, "shortest_distance_across_A": 2.17, "interface_dipole_eV": -1.51, "alignment": "straddling (type I), with the lower conduction edge in AgCoO₂ and the higher valence edge in AgCoO₂"}, "standard_errors": {}, "definitions": {"valence_offset_eV": "The film's valence edge less the substrate's.", "conduction_offset_eV": "The film's conduction edge less the substrate's.", "work_of_separation_J_per_m2": "The energy to part the interface into two relaxed slabs, with the film still strained.", "shortest_distance_across_A": "The shortest distance between an atom of the substrate and one of the film.", "interface_dipole_eV": "How far joining raises the film's levels against the substrate's, from where a common vacuum level puts them."}, "search": ["the learned potential PET-MAD, with D3's dispersion, relaxed 32 placings, and has a work of separation of 1.34 J/m² for this one", "AgCoO₂(0001) is made neutral by a partly filled outer plane, and ends, before relaxing and in 2 cells of its face, in Ag, O₂ at 2.1 Å", "Sr₃V₂O₈ ends, before relaxing and in one cell of its face, in Sr, O₃ at 0.6 Å, V at 1.2 Å, SrO at 2.5 Å"], "other_endings": [], "bonding": "shortest distance across 2.17 Å (O–Ag, the film's atom first); contacts within 1.17 times their covalent radii and 0.7 Å of both atoms' shortest: O–Ag 10.6 per nm² at 2.17–2.26 Å, Sr–O 7.1 per nm² at 2.71–2.75 Å, V–Ag 3.5 per nm² at 2.80 Å, Sr–Co 3.5 per nm² at 3.35 Å", "structure": {"cell_A": [[2.853, 4.941, 0.0], [-5.706, 0.0, 0.0], [0.0, 0.0, 57.6]], "symbols": "Ag O O Co Co O O Ag Ag O O Co Co O O Ag Ag O O Co Co O O Ag Ag O O Co Co O O Ag Ag O O Co Co O O Ag Ag O O Co Co O O Ag Ag O O Co Co O O Ag Ag O O Co Co O O Ag Sr O O O V O Sr O V O O O Sr Sr O O O V O Sr O V O O O Sr Sr O O O V O Sr O V O O O Sr", "substrate_atoms": 64, "positions_from_the_learned_potential_A": [[-4.27, 0.67, 7.17], [-1.43, 4.15, 8.9], [-2.85, 1.62, 8.86], [-2.85, 0.0, 9.85], [-1.43, 2.48, 9.8], [-1.43, 0.84, 10.78], [-2.85, 3.28, 10.76], [-1.43, 0.82, 12.87], [-2.85, 3.29, 12.87], [-1.43, 0.82, 14.97], [-2.85, 3.29, 14.97], [-2.85, 0.0, 15.93], [-1.43, 2.47, 15.93], [-1.43, 4.12, 16.89], [-2.85, 1.65, 16.89], [-1.43, 4.12, 18.99], [-2.85, 1.65, 18.99], [-1.43, 4.12, 21.09], [-2.85, 1.65, 21.09], [-2.85, 0.0, 22.05], [-1.43, 2.47, 22.05], [-1.43, 0.82, 23.01], [-2.85, 3.29, 23.01], [-1.43, 0.82, 25.11], [-2.85, 3.29, 25.11], [-1.42, 0.84, 27.2], [-2.85, 3.29, 27.21], [-2.86, 0.0, 28.13], [-1.43, 2.48, 28.17], [-1.42, 4.13, 29.13], [-2.86, 1.64, 29.11], [-4.2, 0.82, 30.74], [-1.42, 0.67, 7.17], [1.43, 4.15, 8.9], [-0.0, 1.62, 8.86], [-0.0, 0.0, 9.85], [1.43, 2.48, 9.8], [-4.28, 0.84, 10.78], [-0.0, 3.28, 10.76], [-4.28, 0.82, 12.87], [-0.0, 3.29, 12.87], [-4.28, 0.82, 14.97], [-0.0, 3.29, 14.97], [0.0, 0.0, 15.93], [1.43, 2.47, 15.93], [1.43, 4.12, 16.89], [-0.0, 1.65, 16.89], [1.43, 4.12, 18.99], [-0.0, 1.65, 18.99], [1.43, 4.12, 21.09], [-0.0, 1.65, 21.09], [0.0, 0.0, 22.05], [1.43, 2.47, 22.05], [-4.28, 0.82, 23.01], [-0.0, 3.29, 23.01], [-4.28, 0.82, 25.11], [-0.0, 3.29, 25.11], [-4.29, 0.83, 27.2], [-0.01, 3.29, 27.21], [-0.0, 0.01, 28.14], [1.42, 2.47, 28.15], [1.42, 4.13, 29.08], [-0.01, 1.66, 29.14], [1.51, 4.88, 31.02], [-0.51, 0.03, 50.43], [-2.19, 2.79, 49.96], [0.79, 2.14, 49.97], [-2.99, 0.11, 49.99], [-3.36, 1.68, 49.41], [-0.52, 0.01, 48.15], [-0.51, 3.34, 48.03], [-3.36, 1.65, 47.72], [-0.51, 0.03, 46.46], [1.03, 4.0, 45.93], [-1.87, 4.32, 45.93], [-0.7, 1.65, 45.94], [-3.36, 1.68, 45.32], [-0.51, 3.32, 43.98], [-4.93, 1.04, 43.35], [-2.03, 0.64, 43.35], [-3.13, 3.35, 43.35], [-0.51, 0.03, 42.79], [-0.51, 3.32, 41.56], [-3.36, 1.68, 41.34], [-0.52, 0.03, 41.11], [-0.51, 3.32, 39.88], [-1.8, 2.32, 39.32], [1.0, 2.71, 39.32], [-0.74, 4.94, 39.32], [-0.51, 0.03, 38.7], [-3.36, 1.68, 37.35], [0.78, 4.34, 36.63], [-1.97, 3.97, 36.75], [-0.3, 1.73, 36.55], [-0.52, 3.36, 36.07], [-3.47, 2.06, 34.98], [2.45, 4.8, 34.74], [-0.67, 3.54, 34.37], [-3.37, 1.77, 33.34], [-4.86, 1.07, 32.79], [-1.94, 0.88, 32.91], [-3.18, 3.28, 32.57], [-0.75, 2.95, 31.99]], "relaxed_positions_A": [[-4.27, 0.67, 7.17], [-1.43, 4.15, 8.9], [-2.85, 1.62, 8.86], [-2.85, 0.0, 9.85], [-1.43, 2.48, 9.8], [-1.43, 0.84, 10.78], [-2.85, 3.28, 10.76], [-1.43, 0.82, 12.87], [-2.85, 3.29, 12.87], [-1.43, 0.82, 14.97], [-2.85, 3.29, 14.97], [-2.85, 0.0, 15.93], [-1.43, 2.47, 15.93], [-1.43, 4.12, 16.89], [-2.85, 1.65, 16.89], [-1.43, 4.12, 18.99], [-2.85, 1.65, 18.99], [-1.43, 4.12, 21.09], [-2.85, 1.65, 21.09], [-2.85, 0.0, 22.05], [-1.43, 2.47, 22.05], [-1.43, 0.82, 23.01], [-2.85, 3.29, 23.01], [-1.43, 0.82, 25.11], [-2.85, 3.29, 25.11], [-1.41, 0.83, 27.22], [-2.84, 3.3, 27.22], [-2.84, 0.0, 28.15], [-1.41, 2.47, 28.18], [-1.4, 4.12, 29.17], [-2.83, 1.65, 29.15], [-4.14, 0.77, 30.77], [-1.42, 0.67, 7.17], [1.43, 4.15, 8.9], [-0.0, 1.62, 8.86], [-0.0, 0.0, 9.85], [1.43, 2.48, 9.8], [-4.28, 0.84, 10.78], [-0.0, 3.28, 10.76], [-4.28, 0.82, 12.87], [0.0, 3.29, 12.87], [-4.28, 0.82, 14.97], [0.0, 3.29, 14.97], [0.0, 0.0, 15.93], [1.43, 2.47, 15.93], [1.43, 4.12, 16.89], [0.0, 1.65, 16.89], [1.43, 4.12, 18.99], [0.0, 1.65, 18.99], [1.43, 4.12, 21.09], [0.0, 1.65, 21.09], [0.0, 0.0, 22.05], [1.43, 2.47, 22.05], [-4.28, 0.82, 23.01], [0.0, 3.29, 23.01], [-4.28, 0.82, 25.11], [0.0, 3.29, 25.11], [-4.27, 0.83, 27.22], [0.01, 3.29, 27.22], [0.01, 0.01, 28.17], [1.44, 2.47, 28.18], [1.43, 4.13, 29.1], [-0.0, 1.66, 29.19], [1.47, 4.64, 31.1], [-0.55, 0.06, 50.34], [-2.23, 2.82, 49.87], [0.75, 2.16, 49.88], [-3.03, 0.13, 49.9], [-3.4, 1.7, 49.32], [-0.56, 0.04, 48.06], [-0.55, 3.36, 47.94], [-3.4, 1.67, 47.63], [-0.55, 0.05, 46.37], [0.99, 4.02, 45.84], [-1.91, 4.35, 45.84], [-0.74, 1.67, 45.85], [-3.4, 1.7, 45.23], [-0.55, 3.35, 43.89], [-4.97, 1.06, 43.26], [-2.07, 0.66, 43.26], [-3.17, 3.38, 43.26], [-0.55, 0.05, 42.7], [-0.55, 3.34, 41.47], [-3.4, 1.7, 41.24], [-0.56, 0.05, 41.02], [-0.55, 3.35, 39.79], [-1.84, 2.34, 39.23], [0.96, 2.73, 39.23], [-0.78, 4.96, 39.23], [-0.55, 0.05, 38.61], [-3.4, 1.7, 37.26], [0.72, 4.39, 36.56], [-2.03, 3.97, 36.7], [-0.32, 1.74, 36.5], [-0.57, 3.38, 36.0], [-3.54, 2.09, 34.91], [2.43, 4.82, 34.67], [-0.75, 3.56, 34.33], [-3.43, 1.76, 33.28], [-4.97, 1.17, 32.73], [-2.03, 0.82, 32.87], [-3.13, 3.26, 32.52], [-0.95, 2.72, 31.49]], "largest_force_eV_per_A": 0.075}, "notes_on_the_results": {"warnings": ["Alone, the slab of AgCoO₂ has states deep in its gap, as a face that isn't fully reconstructed does. Its bare levels, the dipole and the work may therefore be far from a real surface's, and so may the line-up where the crystals hardly bond.", "The joined cell has rearranged, moving an atom of Ag in AgCoO₂ by 2.4 Å, and another search could end elsewhere.", "Alone, the slab of AgCoO₂ has rearranged, moving an atom of Ag by 1.8 Å, much as in the joined cell. Its bare levels are that slab's, and the work is measured against it."]}, "run_times": ["structure search with the learned potential PET-MAD and D3 (103 atoms): 430 s on 16 vCPUs (AMD EPYC).", "r²SCAN+rVV10 potentials and edges of a bulk crystal in our DFT code, 2 runs (8 to 13 atoms): 4 to 11 s each on 16 vCPUs (AMD EPYC).", "HSE06 band edges of a bulk crystal in our DFT code, 2 runs (8 to 13 atoms): 9 to 22 s each on 16 vCPUs (AMD EPYC).", "r²SCAN+rVV10 relaxation of a slab in our DFT code (103 atoms): 1,392 s on 16 vCPUs (AMD EPYC).", "r²SCAN+rVV10 single point of a slab in our DFT code, 3 runs (39 to 103 atoms): 14 to 120 s each on 16 vCPUs (AMD EPYC).", "r²SCAN+rVV10 relaxation of a slab in our DFT code, 2 runs (39 to 64 atoms): 115 to 209 s each on 16 vCPUs (Intel Xeon)."]}